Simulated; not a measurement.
{"formula": "Rb3BiSb2O6", "space_group": "P-3m1", "property": "orbital make-up of the electronic states", "method": {"name": "r²SCAN, with Löwdin's projections of the states", "program": "our DFT code", "known_error": "In our tests on 61 crystals, our DFT code and VASP agreed within 0.05 eV on a centre and 1 point on a share nine times in ten, but another choice of orbitals often changes a share by 10 to 60% of itself, and typically moves a centre by 0.1 eV, or by 0.3 for an early metal's d and 0.7 for a metal's p."}, "notes": ["Our DFT code projects the states on free atoms' orbitals, made orthogonal by Löwdin's method, and our own script averages over energy, so counts and shares are approximate.", "A shell's centre is the mean energy of the middle 80% of its filled states, over all its element's atoms, and its marks are the means around their 10% and 90% points. Its count includes its share of the bonds, so a formally empty shell has one too.", "What a shell has below the lowest energy that is counted, as in the 2s bands of N, O and F, is left out, so its count can be short.", "Energies are from the valence-band top, and states are counted down to −12 eV, or −17 for Rb 4p, Bi 6s and Sb 5s. A shell may have gaps between its marks, so its centre is a mean and needn't be a level. Weight in a distant band can pull a mark far out, and the centre too.", "The shares of the highest filled and the lowest empty state are means over any states that are degenerate with them. Those within 0.3 eV can differ, since a flatter band nearby can outweigh that state.", "The rest of the states lies in shells that aren't named, such as most elements' outer s, or in no orbital, as between the atoms. Most metals' empty p shells aren't projected on, so their neighbours' counts and shares take in part of that weight.", "These states are calculated without spin–orbit coupling, which would split Bi 6p, Rb 4p and Sb 5p.", "The remaining notes are on the crystal's structure and ground state.", "The gap in r²SCAN is typically 20 to 30% too narrow, by our tests.", "With spin–orbit coupling a gap in r²SCAN is usually too narrow, so it needn't be nearer the real one than the gap without."], "values": {"filled_shells": {"Rb 4p": {"electrons_per_atom": 6.0, "centre_eV": -10.48, "lower_mark_eV": -10.7, "upper_mark_eV": -10.3}, "Bi 6s": {"electrons_per_atom": 1.8, "centre_eV": -8.64, "lower_mark_eV": -11.1, "upper_mark_eV": -1.2}, "Bi 6p": {"electrons_per_atom": 1.2, "centre_eV": -4.72, "lower_mark_eV": -8.2, "upper_mark_eV": -2.0}, "Sb 5s": {"electrons_per_atom": 1.3, "centre_eV": -6.91, "lower_mark_eV": -9.3, "upper_mark_eV": -1.4}, "Sb 5p": {"electrons_per_atom": 1.8, "centre_eV": -3.7, "lower_mark_eV": -5.9, "upper_mark_eV": -1.2}, "O 2p": {"electrons_per_atom": 5.1, "centre_eV": -2.8, "lower_mark_eV": -6.0, "upper_mark_eV": -1.6}}, "shares_within_0.3_eV_of_the_valence_band_top_percent": {"O 2p": 48, "Sb 5p": 26, "Bi 6s": 11, "Sb 5s": 7, "Bi 6p": 2, "the rest": 7}, "shares_within_0.3_eV_of_the_conduction_band_bottom_percent": {"Sb 5p": 50, "Bi 6p": 20, "O 2p": 6, "the rest": 24}, "shares_of_the_highest_filled_state_percent": {"O 2p": 49, "Sb 5p": 27, "Bi 6s": 11, "Sb 5s": 8, "the rest": 5}, "shares_of_the_lowest_empty_state_percent": {"Sb 5p": 52, "Bi 6p": 22, "O 2p": 3, "the rest": 23}}, "structure": {"cell": {"a": 6.208, "c": 7.503}, "sites": [["Rb", "1a", 0, 0, 0], ["Rb", "2d", "1/3", "2/3", 0.3478], ["Bi", "1b", 0, 0, 0.5], ["Sb", "2d", "1/3", "2/3", 0.8116], ["O", "6i", 0.1743, 0.8257, 0.6896]], "relaxed_in": "r²SCAN", "starting_structure": "a guess, made by putting other elements into another crystal's structure, and relaxing or resizing it with learned potentials"}, "ground_state": {"method": "r²SCAN", "program": "our DFT code", "energy_above_hull_meV_per_atom": 0, "magnetic_order": "none"}, "notes_on_the_results": {"notes": ["The highest energy at which Rb 4p holds most of the states is −10.16 eV, with no empty range between that and the next filled states."]}, "run_times": {"this_property": ["Our DFT code, r²SCAN single point with density of states (12 atoms, 100 k-points, 968-point k-mesh for the density of states): 13 s on 16 vCPUs (AMD EPYC)."]}}